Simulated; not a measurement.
{"series": "The cleavage of hcp crystals on (0 0 0 1), with Ag on their sites, 1 in 4 cells", "what_changes": "the crystal", "about": "These values are gathered from the members' own records, and the series may have further members that aren't given here. A pair of members is compared in the methods that have both. The methods disagree on it if two put it in opposite orders, each by more than any stated margin, and it's otherwise too close to tell if one is within that margin. Signs are counted likewise. A percentage is null where the mean size is within the margin. Agreement between methods doesn't show that they're right.", "quantities": [{"quantity": "the change in the relaxed work of separation, in eV for each guest", "methods_and_checks": [{"for": ["Co"], "about": "The work of separation is the energy to part the crystal at a cut, per unit area, and so is the sum of the two new faces' energies. The rigid one moves the two sides apart with no atom relaxed, and the traction is its slope with the opening. The relaxed work's change for each guest is the guest's energy on the new face less that in the crystal, which is the segregation energy in Rice and Wang's theory of embrittlement. A negative one weakens the crystal. The number of guests is fixed, as in a fast fracture, and every cell is neutral. PBEsol relaxed a member in VASP 6.6.1 (a patched build), and any other functional is a single point on its structures, strained to its own lattice but for HSE06 and r²SCAN+rVV10. On the cases calculated so far, the main method missed its check against published measurements, most of them taken from abstracts or at second hand: against solutes' measured enthalpies of segregation to elements' surfaces, the sign was right in 63 of 69. The size was off by 85% (0.33 eV) at the median of 30, and typically 1.7 times the measured one, and the order was right in 87% of the pairs whose measurements differ by over 30%."}, {"for": ["Ru"], "about": "The work of separation is the energy to part the crystal at a cut, per unit area, and so is the sum of the two new faces' energies. The rigid one moves the two sides apart with no atom relaxed, and the traction is its slope with the opening. The relaxed work's change for each guest is the guest's energy on the new face less that in the crystal, which is the segregation energy in Rice and Wang's theory of embrittlement. A negative one weakens the crystal. The number of guests is fixed, as in a fast fracture, and every cell is neutral. r²SCAN relaxed a member in VASP 6.6.1 (a patched build), and any other functional is a single point on its structures, strained to its own lattice but for HSE06 and r²SCAN+rVV10. On the cases calculated so far, the main method missed its check against published measurements, most of them taken from abstracts or at second hand: against solutes' measured enthalpies of segregation to elements' surfaces, the sign was right in 63 of 69. The size was off by 85% (0.33 eV) at the median of 30, and typically 1.7 times the measured one, and the order was right in 87% of the pairs whose measurements differ by over 30%."}], "members": [{"member": "Co", "PBEsol": -1.34, "r2SCAN": -1.33, "RPBE": -1.34, "r2SCAN+rVV10": -1.31}, {"member": "Ru", "r2SCAN": -1.77, "PBEsol": -1.74, "RPBE": -1.74, "r2SCAN+rVV10": -1.76}], "agreement": {"margin": 0.03, "all methods": {"on_each_member's_sign": {"agree": 2, "disagree": 0}, "on_each_pair's_order": {"agree": 1, "disagree": 0}}, "r2SCAN against PBEsol": {"on_each_member's_sign": {"agree": 2, "disagree": 0}, "on_each_pair's_order": {"agree": 1, "disagree": 0}, "mean_difference": -0.01, "mean_absolute_difference_as_percent_of_the_mean_size": 1.3, "mean_absolute_difference_in_changes_between_members_as_percent_of_their_mean_size": 10.0}, "RPBE against PBEsol": {"on_each_member's_sign": {"agree": 2, "disagree": 0}, "on_each_pair's_order": {"agree": 1, "disagree": 0}, "mean_difference": 0.0, "mean_absolute_difference_as_percent_of_the_mean_size": 0.0, "mean_absolute_difference_in_changes_between_members_as_percent_of_their_mean_size": 0.0}, "r2SCAN+rVV10 against PBEsol": {"on_each_member's_sign": {"agree": 2, "disagree": 0}, "on_each_pair's_order": {"agree": 1, "disagree": 0}, "mean_difference": 0.005, "mean_absolute_difference_as_percent_of_the_mean_size": 1.6, "mean_absolute_difference_in_changes_between_members_as_percent_of_their_mean_size": 12.5}}}, {"quantity": "the change in the peak of the rigid traction, in per cent", "methods_and_checks": [{"for": ["Co"], "about": "The work of separation is the energy to part the crystal at a cut, per unit area, and so is the sum of the two new faces' energies. The rigid one moves the two sides apart with no atom relaxed, and the traction is its slope with the opening. The relaxed work's change for each guest is the guest's energy on the new face less that in the crystal, which is the segregation energy in Rice and Wang's theory of embrittlement. A negative one weakens the crystal. The number of guests is fixed, as in a fast fracture, and every cell is neutral. PBEsol relaxed a member in VASP 6.6.1 (a patched build), and any other functional is a single point on its structures, strained to its own lattice but for HSE06 and r²SCAN+rVV10. On the cases calculated so far, the main method missed its check against published measurements, most of them taken from abstracts or at second hand: against solutes' measured enthalpies of segregation to elements' surfaces, the sign was right in 63 of 69. The size was off by 85% (0.33 eV) at the median of 30, and typically 1.7 times the measured one, and the order was right in 87% of the pairs whose measurements differ by over 30%."}, {"for": ["Ru"], "about": "The work of separation is the energy to part the crystal at a cut, per unit area, and so is the sum of the two new faces' energies. The rigid one moves the two sides apart with no atom relaxed, and the traction is its slope with the opening. The relaxed work's change for each guest is the guest's energy on the new face less that in the crystal, which is the segregation energy in Rice and Wang's theory of embrittlement. A negative one weakens the crystal. The number of guests is fixed, as in a fast fracture, and every cell is neutral. r²SCAN relaxed a member in VASP 6.6.1 (a patched build), and any other functional is a single point on its structures, strained to its own lattice but for HSE06 and r²SCAN+rVV10. On the cases calculated so far, the main method missed its check against published measurements, most of them taken from abstracts or at second hand: against solutes' measured enthalpies of segregation to elements' surfaces, the sign was right in 63 of 69. The size was off by 85% (0.33 eV) at the median of 30, and typically 1.7 times the measured one, and the order was right in 87% of the pairs whose measurements differ by over 30%."}], "members": [{"member": "Co", "PBEsol": -11.3, "r2SCAN": -14.2, "RPBE": -13.3, "r2SCAN+rVV10": -13.0}, {"member": "Ru", "r2SCAN": -15.4, "PBEsol": -13.9, "RPBE": -16.3, "r2SCAN+rVV10": -14.5}], "agreement": {"margin": 1.0, "all methods": {"on_each_member's_sign": {"agree": 2, "disagree": 0}, "on_each_pair's_order": {"agree": 1, "disagree": 0}}, "r2SCAN against PBEsol": {"on_each_member's_sign": {"agree": 2, "disagree": 0}, "on_each_pair's_order": {"agree": 1, "disagree": 0}, "mean_difference": -2.2, "mean_absolute_difference_as_percent_of_the_mean_size": 17.5, "mean_absolute_difference_in_changes_between_members_as_percent_of_their_mean_size": 53.8}, "RPBE against PBEsol": {"on_each_member's_sign": {"agree": 2, "disagree": 0}, "on_each_pair's_order": {"agree": 1, "disagree": 0}, "mean_difference": -2.2, "mean_absolute_difference_as_percent_of_the_mean_size": 17.5, "mean_absolute_difference_in_changes_between_members_as_percent_of_their_mean_size": 15.4}, "r2SCAN+rVV10 against PBEsol": {"on_each_member's_sign": {"agree": 2, "disagree": 0}, "on_each_pair's_order": {"agree": 1, "disagree": 0}, "mean_difference": -1.15, "mean_absolute_difference_as_percent_of_the_mean_size": 9.1, "mean_absolute_difference_in_changes_between_members_as_percent_of_their_mean_size": 42.3}}}]}